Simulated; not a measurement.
{"material": "P4/nmm Ta₂Se(001) on Pbca ZnSb(010)", "family": "metals on semiconductors and insulators", "design": {"substrate": "ZnSb", "film": "Ta2Se", "fit": 1}, "method": "One abrupt interface between two stoichiometric slabs in vacuum, at 0 K, with the film strained to the substrate. Indices are on the axes of each space group's standard setting. Each crystal was relaxed beforehand in r²SCAN+rVV10 in VASP. The learned potential PET-MAD ranked its faces and endings, and with D3 chose the arrangement, and but for magnetic metals and some other magnets set the film's thinning and inner displacements and each slab's far face, which DFT holds as they are. r²SCAN+rVV10 in our DFT code (PAW, 480 eV, dipole correction) relaxed up to 6 Å on each side of the interface, and the same atoms of each slab alone, for up to three pairs of endings. The values are those of the pair with the highest work of separation less the cost of its two cuts, which is the potential's less what the bare slabs gain in DFT. Band edges are those of the unstrained bulk crystals in HSE06, plus any spin–orbit shift, lined up by the atoms' potentials in each slab's middle, and followed to the interface along any field there. The spin–orbit shifts of ZnSb are from r²SCAN in VASP.", "check_against_measurements": {"summary": "The barriers were compared with published measurements on 249 pairs, whatever face was measured and with a pair's two barriers related by its measured gap, and were 0.45 eV off for electrons and 0.53 for holes (root mean square), with the largest misses on wide gaps. Their differences between two substrates under one metal beat predicting none, though for electrons only narrowly without the gaps of over 5 eV, but those between two metals on one substrate didn't: they were 0.44 eV off against 0.38, though 70% of those measured at 0.2 eV or more had the right sign. The works were compared with those of 62 pairs, mostly from liquid drops on ceramics or glass and then raised by 28% (the median by which the solid metals' calculated surface energies exceed their liquids' measured surface tensions), and were 0.76 J/m² too high on average, most of all on nitrides, SiC and diamond, and their differences were worse than predicting none (1.04 against 0.54 J/m²). The dipole is unchecked. Where two metals' barriers were calculated to differ by 0.65 eV or more, the measured difference was typically a third of that, so a ranking of metals is the calculation's, and may not hold in real contacts. The 25 electron barriers that were calculated at 0.6 eV or less, with 1.5 eV or more for holes, were 0.5 eV too low on average. About a fifth of the library was added after this comparison: most of its magnets, ordered alloys and semimetals, every crystal of over 24 atoms, and those with Pr, Nd or a noble gas. Eleven electron barriers with those metals, seven of them Cr's, were then 0.77 eV off, or 0.43 without Cr on BN, which was 2.2 eV too low. Three more were stopped unfinished.", "properties": {"electron barrier": {"bar": "missed, with an error in a change of substrate of 0.63 eV, against a bar of 0.40 and 1.31 for predicting no change", "least_change_taken_as_resolved": "0.65 eV"}, "hole barrier": {"bar": "missed, with an error in a change of substrate of 0.80 eV, against a bar of 0.40 and 1.71 for predicting no change", "least_change_taken_as_resolved": "0.8 eV"}}, "failed": {"a barrier's change between two metals on one substrate": "an error of 0.44 eV, against a bar of 0.40 and 0.38 for predicting no change", "work of separation": "an error in a change of 1.04 J/m², against a bar of 0.45 and 0.54 for predicting no change"}}, "known_limit": "Against measurements of liquid metals on crystals with a gap, this method's works of separation did worse than predicting no change. They are those of ideal, clean faces, and can be many times the measured ones, above all on diamond, SiC and nitrides.", "warnings": ["Nothing tests how far the two crystals would react in time, or whether this interface could be grown. Other faces, endings or oxygen contents can give very different values."], "caution": "Some of these results are doubtful; see the notes after them.", "substrate": {"formula": "ZnSb", "space_group": "Pbca", "lattice_lengths_A": [6.194, 7.691, 8.097], "face": "(010)", "cells_in_the_ending": 1, "outer_planes_before_relaxing": "Zn₂Sb₂, Zn₂Sb₂ at 1.5 Å", "on_the_relaxed_bare_face": "each element's outermost atom lies at a depth of 0.0 Å for Sb and 0.9 Å for Zn", "hse06_gap_eV": 0.57, "r2scan_rvv10_gap_without_spin_orbit_coupling_eV": 0.43, "spin_orbit_coupling_included": true, "bare_ionisation_energy_eV": 4.55, "bare_electron_affinity_eV": 3.97}, "film": {"formula": "Ta2Se", "space_group": "P4/nmm", "lattice_lengths_A": [3.366, 3.366, 9.98], "face": "(001)", "cells_in_the_ending": 1, "outer_planes_before_relaxing": "Se, Ta at 1.2 Å, Ta at 2.8 Å", "on_the_relaxed_bare_face": "each element's outermost atom lies at a depth of 0.0 Å for Se and 1.3 Å for Ta", "note": "The lattice lengths are the unstrained crystal's, and the bare levels the strained film's.", "bare_work_function_eV": 3.79}, "fit": "9 cells of Ta₂Se(001) on 2 of ZnSb(010), with [1-30] along [10-1], in 100.3 Å² and 204 atoms; the film is strained by +3.3% and −4.8% in the plane and +1.7% along its normal", "values": {"electron_barrier_eV": 0.16, "hole_barrier_eV": 0.42, "work_of_separation_J_per_m2": 0.36, "shortest_distance_across_A": 3.4, "interface_dipole_eV": -0.34}, "standard_errors": {}, "definitions": {"electron_barrier_eV": "The substrate's conduction edge less the Fermi level.", "hole_barrier_eV": "The Fermi level less the substrate's valence edge.", "work_of_separation_J_per_m2": "The energy to part the interface into two relaxed slabs, with the film still strained.", "shortest_distance_across_A": "The shortest distance between an atom of the substrate and one of the film.", "interface_dipole_eV": "How far joining raises the film's levels against the substrate's, from where a common vacuum level puts them."}, "search": ["the learned potential PET-MAD, with D3's dispersion, relaxed 32 placings, and has a work of separation of 0.42 J/m² for this one", "ZnSb ends, before relaxing and in one cell of its face, in Zn₂Sb₂, Zn₂Sb₂ at 1.5 Å", "Ta₂Se ends, before relaxing and in one cell of its face, in Se, Ta at 1.2 Å, Ta at 2.8 Å"], "other_endings": [], "bonding": "shortest distance across 3.40 Å (Se–Sb, the film's atom first); contacts within 1.17 times their covalent radii and 0.7 Å of both atoms' shortest: none", "structure": {"cell_A": [[6.194, 8.097, 0.0], [-6.194, 8.097, 0.0], [0.0, 0.0, 56.0]], "symbols": "Zn Zn Sb Sb Sb Sb Zn Zn Zn Zn Sb Sb Sb Sb Zn Zn Zn Zn Sb Sb Sb Sb Zn Zn Zn Zn Sb Sb Sb Sb Zn Zn Zn Zn Sb Sb Sb Sb Zn Zn Zn Zn Sb Sb Sb Sb Zn Zn Zn Zn Sb Sb Sb Sb Zn Zn Zn Zn Sb Sb Sb Sb Zn Zn Zn Zn Sb Sb Sb Sb Zn Zn Zn Zn Sb Sb Sb Sb Zn Zn Zn Zn Sb Sb Sb Sb Zn Zn Zn Zn Sb Sb Sb Sb Zn Zn Se Ta Ta Ta Ta Se Se Ta Ta Ta Ta Se Se Ta Ta Ta Ta Se Se Ta Ta Ta Ta Se Se Ta Ta Ta Ta Se Se Ta Ta Ta Ta Se Se Ta Ta Ta Ta Se Se Ta Ta Ta Ta Se Se Ta Ta Ta Ta Se Se Ta Ta Ta Ta Se Se Ta Ta Ta Ta Se Se Ta Ta Ta Ta Se Se Ta Ta Ta Ta Se Se Ta Ta Ta Ta Se Se Ta Ta Ta Ta Se Se Ta Ta Ta Ta Se Se Ta Ta Ta Ta Se Se Ta Ta Ta Ta Se", "substrate_atoms": 96, "positions_from_the_learned_potential_A": [[2.54, 7.17, 8.33], [-0.56, 13.08, 8.32], [-5.34, 8.95, 7.36], [-2.24, 11.29, 7.36], [5.23, 7.44, 8.94], [2.13, 4.7, 8.94], [-3.01, 9.48, 9.11], [0.09, 2.67, 9.12], [0.2, 7.08, 11.31], [3.3, 5.07, 11.3], [-4.01, 8.98, 11.52], [-0.92, 11.26, 11.52], [3.98, 7.21, 12.77], [0.88, 4.93, 12.77], [-0.24, 9.12, 12.94], [-3.34, 11.12, 12.94], [2.86, 7.07, 15.17], [-0.24, 13.17, 15.17], [-5.31, 8.98, 15.33], [-2.22, 11.26, 15.33], [5.31, 7.21, 16.61], [2.22, 4.93, 16.61], [-2.86, 9.12, 16.78], [0.24, 3.02, 16.78], [0.24, 7.07, 19.01], [3.34, 5.07, 19.01], [-3.98, 8.98, 19.18], [-0.88, 11.26, 19.18], [3.98, 7.21, 20.46], [0.88, 4.93, 20.46], [-0.24, 9.12, 20.63], [-3.34, 11.12, 20.63], [2.86, 7.07, 22.86], [-0.24, 13.17, 22.86], [-5.31, 8.98, 23.03], [-2.22, 11.26, 23.03], [5.27, 7.22, 24.26], [2.17, 4.92, 24.25], [-2.91, 9.13, 24.5], [0.19, 3.01, 24.51], [0.13, 6.82, 26.61], [3.26, 5.34, 26.6], [-4.03, 8.77, 26.91], [-0.94, 11.42, 26.88], [4.01, 7.18, 28.33], [0.93, 4.98, 28.31], [-0.45, 9.04, 27.73], [-3.56, 11.19, 27.63], [-3.65, 7.17, 8.33], [-0.56, 4.98, 8.32], [0.86, 8.95, 7.36], [-2.24, 3.2, 7.36], [-0.96, 7.44, 8.94], [2.13, 12.8, 8.94], [3.18, 9.48, 9.11], [0.09, 10.77, 9.12], [0.2, 15.18, 11.31], [-2.9, 5.07, 11.3], [2.18, 8.98, 11.52], [-0.92, 3.17, 11.52], [-2.22, 7.21, 12.77], [0.88, 13.03, 12.77], [-0.24, 1.02, 12.94], [2.86, 11.12, 12.94], [-3.34, 7.07, 15.17], [-0.24, 5.07, 15.17], [0.88, 8.98, 15.33], [-2.22, 3.16, 15.33], [-0.88, 7.21, 16.61], [2.22, 13.03, 16.61], [3.34, 9.12, 16.78], [0.24, 11.12, 16.78], [0.24, 15.17, 19.01], [-2.86, 5.07, 19.01], [2.22, 8.98, 19.18], [-0.88, 3.16, 19.18], [-2.22, 7.21, 20.46], [0.88, 13.03, 20.46], [-0.24, 1.02, 20.63], [2.86, 11.12, 20.63], [-3.34, 7.07, 22.86], [-0.24, 5.07, 22.86], [0.88, 8.98, 23.03], [-2.22, 3.16, 23.03], [-0.92, 7.23, 24.25], [2.17, 13.02, 24.25], [3.28, 9.13, 24.51], [0.19, 11.11, 24.49], [0.13, 14.92, 26.64], [-2.98, 5.33, 26.62], [2.17, 8.79, 26.92], [-0.93, 3.36, 26.92], [-2.2, 7.16, 28.34], [0.86, 13.03, 28.33], [-0.45, 0.97, 27.73], [2.64, 11.2, 27.71], [4.55, 7.41, 48.64], [-1.99, 13.26, 47.4], [4.55, 7.41, 45.79], [-1.99, 13.26, 44.24], [4.55, 7.41, 42.6], [-1.99, 13.26, 41.35], [4.55, 7.41, 38.53], [-1.99, 13.26, 37.28], [4.55, 7.41, 35.64], [-1.98, 13.26, 34.1], [4.55, 7.42, 32.47], [-1.99, 13.26, 31.22], [-5.09, 9.21, 48.64], [0.76, 15.06, 47.4], [-5.08, 9.21, 45.79], [0.77, 15.06, 44.24], [-5.08, 9.21, 42.6], [0.77, 15.06, 41.35], [-5.08, 9.21, 38.53], [0.77, 15.06, 37.28], [-5.08, 9.21, 35.64], [0.76, 15.05, 34.1], [-5.1, 9.21, 32.49], [0.77, 15.07, 31.22], [-2.33, 11.01, 48.64], [-2.68, 8.76, 47.4], [-2.33, 11.01, 45.79], [-2.67, 8.76, 44.24], [-2.33, 11.01, 42.6], [-2.68, 8.76, 41.35], [-2.33, 11.01, 38.53], [-2.68, 8.76, 37.28], [-2.33, 11.01, 35.64], [-2.68, 8.76, 34.12], [-2.32, 11.02, 32.49], [-2.68, 8.78, 31.28], [0.42, 12.81, 48.64], [0.08, 10.56, 47.4], [0.42, 12.81, 45.79], [0.08, 10.56, 44.24], [0.42, 12.81, 42.6], [0.08, 10.56, 41.35], [0.42, 12.81, 38.53], [0.08, 10.56, 37.28], [0.42, 12.81, 35.64], [0.09, 10.57, 34.09], [0.42, 12.8, 32.46], [0.08, 10.55, 31.18], [-3.02, 6.51, 48.64], [2.83, 12.36, 47.4], [-3.02, 6.51, 45.79], [2.83, 12.36, 44.24], [-3.02, 6.51, 42.6], [2.83, 12.36, 41.35], [-3.02, 6.51, 38.53], [2.83, 12.36, 37.28], [-3.02, 6.51, 35.64], [2.83, 12.36, 34.1], [-3.04, 6.51, 32.49], [2.85, 12.36, 31.22], [-0.27, 8.31, 48.64], [-0.61, 6.06, 47.4], [-0.26, 8.31, 45.79], [-0.61, 6.06, 44.24], [-0.27, 8.31, 42.6], [-0.61, 6.06, 41.35], [-0.27, 8.31, 38.53], [-0.61, 6.06, 37.28], [-0.27, 8.31, 35.64], [-0.61, 6.06, 34.12], [-0.27, 8.32, 32.49], [-0.61, 6.06, 31.29], [2.48, 10.11, 48.64], [2.14, 7.86, 47.4], [2.49, 10.11, 45.79], [2.14, 7.86, 44.24], [2.49, 10.11, 42.6], [2.14, 7.86, 41.35], [2.49, 10.11, 38.53], [2.14, 7.86, 37.28], [2.49, 10.11, 35.64], [2.14, 7.86, 34.1], [2.49, 10.11, 32.46], [2.12, 7.86, 31.23], [-0.96, 3.81, 48.64], [4.89, 9.66, 47.4], [-0.95, 3.81, 45.79], [4.9, 9.66, 44.24], [-0.95, 3.81, 42.6], [4.9, 9.66, 41.35], [-0.96, 3.81, 38.53], [4.89, 9.66, 37.28], [-0.95, 3.81, 35.64], [4.9, 9.66, 34.09], [-0.96, 3.8, 32.48], [4.9, 9.67, 31.17], [1.8, 5.61, 48.64], [1.45, 3.36, 47.4], [1.8, 5.61, 45.79], [1.46, 3.36, 44.24], [1.8, 5.61, 42.6], [1.45, 3.36, 41.35], [1.8, 5.61, 38.53], [1.45, 3.36, 37.28], [1.8, 5.61, 35.64], [1.46, 3.36, 34.12], [1.81, 5.62, 32.49], [1.46, 3.36, 31.27]], "relaxed_positions_A": [[2.54, 7.17, 8.33], [-0.56, 13.08, 8.32], [-5.34, 8.95, 7.36], [-2.24, 11.29, 7.36], [5.23, 7.44, 8.94], [2.13, 4.7, 8.94], [-3.01, 9.48, 9.11], [0.09, 2.67, 9.12], [0.2, 7.08, 11.31], [3.3, 5.07, 11.3], [-4.01, 8.98, 11.52], [-0.92, 11.26, 11.52], [3.98, 7.21, 12.77], [0.88, 4.93, 12.77], [-0.24, 9.12, 12.94], [-3.34, 11.12, 12.94], [2.86, 7.07, 15.17], [-0.24, 13.17, 15.17], [-5.31, 8.98, 15.33], [-2.22, 11.26, 15.33], [5.31, 7.21, 16.61], [2.22, 4.93, 16.61], [-2.86, 9.12, 16.78], [0.24, 3.02, 16.78], [0.24, 7.07, 19.01], [3.34, 5.07, 19.01], [-3.98, 8.98, 19.18], [-0.88, 11.26, 19.18], [3.98, 7.21, 20.46], [0.88, 4.93, 20.46], [-0.24, 9.12, 20.63], [-3.34, 11.12, 20.63], [2.86, 7.07, 22.86], [-0.24, 13.17, 22.86], [-5.31, 8.98, 23.03], [-2.22, 11.26, 23.03], [5.3, 7.21, 24.28], [2.21, 4.93, 24.28], [-2.89, 9.12, 24.49], [0.21, 3.03, 24.5], [0.15, 6.79, 26.65], [3.27, 5.38, 26.66], [-4.0, 8.77, 26.9], [-0.91, 11.43, 26.88], [4.04, 7.21, 28.39], [0.96, 4.98, 28.35], [-0.44, 9.03, 27.72], [-3.54, 11.2, 27.63], [-3.65, 7.17, 8.33], [-0.56, 4.98, 8.32], [0.86, 8.95, 7.36], [-2.24, 3.2, 7.36], [-0.96, 7.44, 8.94], [2.13, 12.8, 8.94], [3.18, 9.48, 9.11], [0.09, 10.77, 9.12], [0.2, 15.18, 11.31], [-2.9, 5.07, 11.3], [2.18, 8.98, 11.52], [-0.92, 3.17, 11.52], [-2.22, 7.21, 12.77], [0.88, 13.03, 12.77], [-0.24, 1.02, 12.94], [2.86, 11.12, 12.94], [-3.34, 7.07, 15.17], [-0.24, 5.07, 15.17], [0.88, 8.98, 15.33], [-2.22, 3.16, 15.33], [-0.88, 7.21, 16.61], [2.22, 13.03, 16.61], [3.34, 9.12, 16.78], [0.24, 11.12, 16.78], [0.24, 15.17, 19.01], [-2.86, 5.07, 19.01], [2.22, 8.98, 19.18], [-0.88, 3.16, 19.18], [-2.22, 7.21, 20.46], [0.88, 13.03, 20.46], [-0.24, 1.02, 20.63], [2.86, 11.12, 20.63], [-3.34, 7.07, 22.86], [-0.24, 5.07, 22.86], [0.88, 8.98, 23.03], [-2.22, 3.16, 23.03], [-0.9, 7.22, 24.27], [2.2, 13.03, 24.27], [3.31, 9.12, 24.5], [0.21, 11.12, 24.48], [0.13, 14.87, 26.68], [-2.98, 5.36, 26.66], [2.2, 8.79, 26.92], [-0.9, 3.38, 26.92], [-2.2, 7.17, 28.38], [0.87, 13.01, 28.39], [-0.42, 0.97, 27.69], [2.66, 11.2, 27.71], [4.54, 7.42, 48.73], [-2.0, 13.26, 47.49], [4.55, 7.42, 45.88], [-1.99, 13.26, 44.33], [4.55, 7.42, 42.69], [-1.99, 13.26, 41.44], [4.54, 7.42, 38.62], [-1.99, 13.26, 37.37], [4.55, 7.42, 35.73], [-1.99, 13.27, 34.18], [4.54, 7.42, 32.54], [-1.99, 13.25, 31.29], [-5.09, 9.22, 48.73], [0.76, 15.06, 47.49], [-5.09, 9.22, 45.88], [0.76, 15.06, 44.33], [-5.09, 9.22, 42.69], [0.76, 15.06, 41.44], [-5.09, 9.21, 38.62], [0.76, 15.06, 37.37], [-5.09, 9.21, 35.73], [0.76, 15.06, 34.18], [-5.09, 9.21, 32.58], [0.76, 15.08, 31.29], [-2.34, 11.02, 48.73], [-2.68, 8.76, 47.49], [-2.33, 11.01, 45.88], [-2.68, 8.76, 44.33], [-2.34, 11.01, 42.69], [-2.68, 8.77, 41.44], [-2.34, 11.01, 38.62], [-2.68, 8.77, 37.37], [-2.34, 11.01, 35.73], [-2.68, 8.76, 34.2], [-2.33, 11.02, 32.58], [-2.68, 8.78, 31.33], [0.41, 12.81, 48.73], [0.07, 10.56, 47.49], [0.42, 12.81, 45.88], [0.07, 10.56, 44.33], [0.42, 12.81, 42.69], [0.07, 10.56, 41.44], [0.42, 12.81, 38.62], [0.07, 10.57, 37.37], [0.42, 12.81, 35.73], [0.08, 10.57, 34.18], [0.42, 12.81, 32.54], [0.09, 10.55, 31.26], [-3.03, 6.52, 48.73], [2.82, 12.36, 47.49], [-3.02, 6.52, 45.88], [2.83, 12.36, 44.33], [-3.03, 6.52, 42.69], [2.82, 12.36, 41.44], [-3.03, 6.52, 38.62], [2.82, 12.37, 37.37], [-3.02, 6.52, 35.73], [2.83, 12.36, 34.18], [-3.03, 6.51, 32.57], [2.84, 12.36, 31.28], [-0.27, 8.32, 48.73], [-0.62, 6.07, 47.49], [-0.27, 8.32, 45.88], [-0.62, 6.07, 44.33], [-0.27, 8.32, 42.69], [-0.62, 6.07, 41.44], [-0.27, 8.32, 38.62], [-0.62, 6.07, 37.37], [-0.27, 8.32, 35.73], [-0.62, 6.07, 34.19], [-0.27, 8.31, 32.56], [-0.62, 6.07, 31.32], [2.48, 10.12, 48.73], [2.13, 7.86, 47.49], [2.48, 10.11, 45.88], [2.14, 7.87, 44.33], [2.48, 10.11, 42.69], [2.14, 7.87, 41.44], [2.48, 10.11, 38.62], [2.14, 7.87, 37.37], [2.48, 10.11, 35.73], [2.14, 7.87, 34.18], [2.48, 10.11, 32.54], [2.12, 7.86, 31.29], [-0.96, 3.82, 48.73], [4.89, 9.66, 47.49], [-0.96, 3.82, 45.88], [4.89, 9.66, 44.33], [-0.96, 3.82, 42.69], [4.89, 9.66, 41.44], [-0.96, 3.82, 38.62], [4.89, 9.67, 37.37], [-0.96, 3.82, 35.73], [4.89, 9.66, 34.18], [-0.96, 3.82, 32.57], [4.89, 9.68, 31.26], [1.79, 5.62, 48.73], [1.45, 3.37, 47.49], [1.8, 5.62, 45.88], [1.45, 3.37, 44.33], [1.79, 5.62, 42.69], [1.45, 3.37, 41.44], [1.79, 5.62, 38.62], [1.45, 3.37, 37.37], [1.79, 5.62, 35.73], [1.45, 3.37, 34.2], [1.8, 5.62, 32.57], [1.45, 3.36, 31.32]], "largest_force_eV_per_A": 0.035}, "notes_on_the_results": {"warnings": ["The comparison with measurements had no search of the whole zone, and took every spin–orbit shift from r²SCAN, so it doesn't test how the edges of ZnSb are found here."]}, "run_times": ["structure search with the learned potential PET-MAD and D3 (204 atoms): 246 s on 16 vCPUs (AMD EPYC).", "r²SCAN+rVV10 potentials and edges of a bulk crystal in our DFT code (16 atoms): 7 s on 16 vCPUs (AMD EPYC).", "HSE06 band edges of a bulk crystal in our DFT code (16 atoms): 23 s on 16 vCPUs (AMD EPYC).", "r²SCAN+rVV10 relaxation of a slab in our DFT code, 3 runs (96 to 204 atoms): 152 to 1,110 s each on 16 vCPUs (AMD EPYC).", "r²SCAN+rVV10 single point of a slab in our DFT code (204 atoms): 850 s on 60 vCPUs (AMD EPYC).", "r²SCAN+rVV10 single point of a slab in our DFT code, 2 runs (96 to 108 atoms): 240 to 288 s each on 16 vCPUs (AMD EPYC).", "HSE06 band edges of ZnSb, at listed points and over the zone, in our DFT code (16 atoms): 21 s on 16 vCPUs (AMD EPYC)."]}